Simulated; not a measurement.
{"series": "Adsorption of compounds of Co on bare monoclinic HfO₂(-111)", "what_changes": "the ligands", "about": "These values are gathered from the members' own records, and the series may have further members that aren't given here. A pair of members is compared in the methods that have both. The methods disagree on it if two put it in opposite orders, each by more than any stated margin, and it's otherwise too close to tell if one is within that margin. Signs are counted likewise. A percentage is null where the mean size is within the margin. Agreement between methods doesn't show that they're right.", "quantities": [{"quantity": "adsorption energy, in eV", "methods_and_checks": ["Plane-wave PAW DFT, with one adsorbate in a periodic slab's cell. A learned potential proposed the poses, r²SCAN+rVV10 relaxed the best, and the other functionals took its lowest structure, which they relaxed again on metals and left as it was elsewhere, so another form may be lower in them. Each value is for the lowest structure found in which the adsorbate stays whole, counted from the clean slab and the free adsorbate, and is negative for binding. A member that reacted in every start, or in effect in its lowest structure, is missing. Reactions weren't searched for and no barrier was calculated, so a member with no remark on a lower product may be only metastable too. Members can also differ in their cell, as each one's coverage shows, and unlike surfaces in their slab's thickness and in how fully they're ended."], "members": [{"member": "Co(CO)3(NO)", "note": "0.8 per nm²; O bonded to the surface's Hf at 2.16 Å; its class is unchecked against measurements", "r²SCAN+rVV10": -1.47, "rev-vdW-DF2": -1.01, "RPBE-D3": -0.58, "HSE06-D3": -1.58, "ωB97M-V": -1.5}, {"member": "CoCp(CO)2", "note": "0.8 per nm²; O bonded to the surface's Hf at 2.13 Å; its class is unchecked against measurements", "r²SCAN+rVV10": -1.62, "rev-vdW-DF2": -1.16, "RPBE-D3": -0.67, "HSE06-D3": -1.57, "ωB97M-V": -1.5}, {"member": "CoCp2", "note": "0.8 per nm²; C partly bonded to the surface's Hf at 2.97 Å; its class is unchecked against measurements", "r²SCAN+rVV10": -1.12, "rev-vdW-DF2": -0.9, "RPBE-D3": -0.88, "HSE06-D3": -1.16, "ωB97M-V": -1.15}], "agreement": {"margin": 0.05, "all methods": {"on_each_member's_sign": {"agree": 3, "disagree": 0}, "on_each_pair's_order": {"agree": 0, "disagree": 2, "too_close_to_tell": 1}}, "rev-vdW-DF2 against r²SCAN+rVV10": {"on_each_member's_sign": {"agree": 3, "disagree": 0}, "on_each_pair's_order": {"agree": 3, "disagree": 0}, "mean_difference": 0.38, "mean_absolute_difference_as_percent_of_the_mean_size": 27.1, "mean_absolute_difference_in_changes_between_members_as_percent_of_their_mean_size": 48.0}, "RPBE-D3 against r²SCAN+rVV10": {"on_each_member's_sign": {"agree": 3, "disagree": 0}, "on_each_pair's_order": {"agree": 1, "disagree": 2}, "mean_difference": 0.693, "mean_absolute_difference_as_percent_of_the_mean_size": 49.4, "mean_absolute_difference_in_changes_between_members_as_percent_of_their_mean_size": 142.0}, "HSE06-D3 against r²SCAN+rVV10": {"on_each_member's_sign": {"agree": 3, "disagree": 0}, "on_each_pair's_order": {"agree": 2, "disagree": 0, "too_close_to_tell": 1}, "mean_difference": -0.0333, "mean_absolute_difference_as_percent_of_the_mean_size": 4.8, "mean_absolute_difference_in_changes_between_members_as_percent_of_their_mean_size": 32.0}, "ωB97M-V against r²SCAN+rVV10": {"on_each_member's_sign": {"agree": 3, "disagree": 0}, "on_each_pair's_order": {"agree": 2, "disagree": 0, "too_close_to_tell": 1}, "mean_difference": 0.02, "mean_absolute_difference_as_percent_of_the_mean_size": 4.3, "mean_absolute_difference_in_changes_between_members_as_percent_of_their_mean_size": 30.0}}}]}